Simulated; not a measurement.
{"formula": "ReOF3", "space_group": "P4_2/mnm", "property": "Bader charges", "method": {"name": "r²SCAN+rVV10, with Bader's analysis of the density", "program": "our DFT code", "known_error": "In our tests on over 100 crystals, our DFT code's and VASP's mean charges of an element differed by 0.01 e in the median, and by about 0.3 e at most, in perchlorates, where our DFT code's match a calculation with all the electrons."}, "notes": ["Sites are numbered by element in the order of the structure's list, and are given only where an element's atoms differ by 0.05 e or more.", "A Bader charge is not an oxidation state: in a salt it's usually smaller, and in an alloy it also counts how the atoms share the space.", "Our own script averages the atoms' charges, and gives any maximum of the density on a bond between two like atoms of a non-metal or metalloid to those atoms.", "Electrons between the atoms, as in an electride, count as an atom's unless the density has a maximum there.", "The values leave out spin–orbit coupling."], "caution": "The crystal's structure or ground state is in some doubt; see the notes after the results.", "structure": {"cell": {"a": 8.145, "c": 3.698}, "sites": [["Re", "4f", 0.1116, 0.1116, 0], ["O", "4g", 0.389, 0.611, 0], ["F", "4g", 0.1389, 0.8611, 0], ["F", "8i", 0.1045, 0.3383, 0]], "relaxed_in": "r²SCAN+rVV10", "starting_structure": "a guess, made by putting other elements into another crystal's structure, and relaxing or resizing it with learned potentials"}, "values": {"mean_charges_e": {"Re": 2.69, "O": -0.95, "F": -0.58}, "charges_of_unlike_sites_e": {"F1": -0.63, "F2": -0.55}, "mean_basin_volumes_Å3": {"Re": 9.7, "O": 11.9, "F": 13.2}}, "ground_state": {"method": "r²SCAN+rVV10", "program": "our DFT code", "energy_above_hull_meV_per_atom": 25, "magnetic_order": "none"}, "notes_on_the_results": {"notes": ["The remaining notes are on the crystal's structure and ground state.", "In our runs, under 1% of the halogen-rich crystals that began from a measured structure were metals without moments. So the real crystal may distort, split its valences or take moments, and have a gap, though HSE06 seldom opened one in such a metal's own structure.", "Spin–orbit coupling takes the ground state's density of states at the Fermi level from 0.25 to 0.19 per eV per atom."]}, "run_times": {"this_property": ["Our DFT code, r²SCAN+rVV10 single point with Bader charges (20 atoms, 350 k-points): 14 s on 16 vCPUs (Intel Xeon)."]}}